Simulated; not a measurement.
{"film": "amorphous In–Ga–Zn oxide (In:Ga:Zn = 2:1:2)", "defect": "one H in an oxygen vacancy", "series": "Single H atoms in oxygen vacancies in amorphous In–Ga–Zn oxide (In:Ga:Zn = 2:1:2), from site to site", "method": "Plane-wave PAW DFT in our DFT code, at the one k-point (¼, ¼, ¼) and at the film's own fixed lattice. r²SCAN found the structures, with the middle of a smooth cutoff at 330 eV in the searches and then at 540 eV. HSE06, DD-PBE0 and HISS are single points at those structures, at 510 eV. DD-PBE0 has 1/ε∞ = 0.265 of exact exchange, by the film's calculated ε∞, and HISS is a double range-separated hybrid. An even number of electrons was relaxed without spin, and then tested for a lower magnetic state in r²SCAN, but in the hybrids only at saddles with a narrow gap. \"HSE06, relaxed\" is no single point, but has each structure converged again in HSE06. At each charge DFT relaxed starting structures about the site, and for a full shell that stayed there a learned potential proposed more. The lowest form at the site was taken, which needn't be the lowest in the cell. Where hops were searched, it then settled, step by step, into any lower minimum that it reaches with its electrons kept, either over less than 0.2 eV or, if that minimum is no hop away, by a way no higher than its lowest hop. Values are for the settled form unless they say otherwise. Only forms with the H on metal were searched, and a hydroxyl beside trapped electrons may lie lower. Further electrons count as the defect's if a metal within 4.2 Å of the H has a good share of them, so their trap may be a new bond beside it. Some starts at −1 moved metals or an O by 1 to 3 Å to make room for one, and how fast such a form arises is unknown. The learned potential followed up only the first round of those starts, and only where that gave a new or lower form. A hop moves an O or H by over 1.5 Å to another site, or changes what an H is bonded to. It keeps any trapped electrons at every minimum and saddle on its way, and in r²SCAN has a barrier back of at least 0.15 eV. Its barrier is r²SCAN's highest saddle over the start, with no zero-point energy or correction for images. Where it has several, those within 0.1 eV of that one were tested too, and some lower ones, as where its prefactor is large. Its rate adds the waiting time over any of them that lengthens the wait by a quarter or more in some method. An untested one may still be the slowest. A rate is along that one way, and counts no time in any minimum but the start. A hop's end may fall further. A single hop may be undone, so these aren't the activation energies of diffusion. Climbing-image nudged elastic bands (NEBs) ran towards the likeliest neighbouring minima. A saddle was sought at each hump, and any that converged was relaxed down both sides, until saddles, or NEBs with no hump, joined the two ends, or a few rounds had run. The lowest hops found are given, with each sort of end in turn. Rates are from harmonic transition-state theory with quantum modes and no thermal expansion, times Skodje and Truhlar's tunnelling factor for a parabolic barrier. A prefactor is one saddle's rate divided by exp(−barrier/kT), so it includes the zero-point energy, which the barrier leaves out. Every method's rate has r²SCAN's prefactor, in which any other mode within 15 cm⁻¹ of zero counts as 15. The modes are the whole cell's, at the lower cutoff. Structures and charges are r²SCAN's. In, Ga and Zn count as bonded to O within 2.65, 2.35 and 2.5 Å, and to H within 2.45, 2.2 and 2.25. A bond to O is broken or made if it passes that by 0.15 Å on both sides. Coordinates are in Å from the O, the vacant site, the H or the middle of two H.", "film's_making": "The film is modelled by 7 cubic, periodic and stoichiometric cells of 161 atoms, with no surface and no hydrogen of their own. A learned potential cooled each from a melt, at 10 K/ps from 1,900 to 700 K, at no pressure. 1 more of this film's cells was dropped for beginning to crystallise. r²SCAN relaxed the cells to zero pressure, though a cube keeps a shear stress of about 1 GPa, and aged them: it put a vacancy (neutral, and +2) or a proton at each O, or a hydride beside each metal atom, relaxed, undid that and relaxed again, and kept any form that was over 0.04 eV lower with no O–O or metal–metal bond. A wider search can still find lower ones. A sputtered or ALD film isn't made so, and its structure may differ.", "known_errors": "At 34 sites r²SCAN's search was repeated with twice the effort and another seed. Of their 50 lowest barriers, 37 stayed within 0.05 eV. The rest moved by a median of 24%, and three several-fold, mostly as the defect began in another form. At the full cutoff and with opposite finite differences, 12 hops' r²SCAN prefactors moved by 0.08 of a decade (root mean square; 20%), but the harmonic approximation itself wasn't tested. Converged again in cells eight times as large, in r²SCAN at the lower cutoff, 61 barriers moved by 0.10 eV (root mean square; 12% of their mean), and most where the defect rearranges the film widely. Nine more had saddles whose filled level lay over r²SCAN's conduction edge or within 0.3 eV of it, and at least four of those ionised. Even with their electrons kept at the defect, the nine fell by 25% on average (17% in HSE06 at those structures), and two by over 75%. At the same structures, 31 r²SCAN barriers differed in VASP by 0.05 eV (root mean square; 6%). Against the RPA at the same structures, 36 barriers of defects with H were on average 12% lower in r²SCAN, and 7 to 8% in HSE06 and DD-PBE0, while HISS's scattered by 12%. For 24 of bare vacancies, the root mean square difference was 5% in HSE06 and DD-PBE0, 10% in r²SCAN and 14% in HISS.", "lab_check": "We found no measured barrier or rate that is known to be this defect's, so these values are unchecked. Models of films' anneals and transistors' drift that were built on like calculations have missed their tests against measurements.", "cell": {"atoms": "In28 Ga14 Zn28 O91", "side_Å": 12.72, "film's_density_g/cm³": 6.03}, "site": "cell 4, site 117 (In2Zn2), an O that was chosen at random, apart from its cell's others", "charges": [{"charge": "+1", "start": {"vacant_O_site_in_the_perfect_film": {"its_metals_(and_how_many_O_each_has)": "Zn at 2.03 Å (4 O), Zn at 2.08 Å (4 O), In at 2.11 Å (5 O), In at 2.25 Å (6 O)", "Bader_charge_e": -1.28, "electron's_potential_energy_over_the_mean_at_O_eV": 0.07}, "hydrogen_is": "H on metal", "hydrogen": [{"nearest_O_Å": 2.89, "its_metals": "In at 1.75 Å (4 O)", "Bader_charge_e": -0.36}]}, "search": "36 relaxations at neighbouring places, 24 NEBs and 30 saddles", "hops": [{"hop": "from H on metal to a hydroxyl", "saddles_on_the_way": 1, "H_moves_Å": [1.97], "film's_change": {"furthest_move": "In by 0.37 Å", "bonds_made": "1 In–O and 1 Ga–O"}, "saddle": {"its_unstable_mode_moves_most": "H", "hydrogen": [{"nearest_O_Å": 1.444, "next_O_Å": 2.9, "between_those_O_Å": 3.34, "nearest_O's_metals": "Zn at 1.97 Å (4 O), Zn at 1.98 Å (4 O), In at 2.16 Å (5 O)", "its_metals": "In at 1.88 Å (4 O)", "Bader_charge_e": 0.02}], "atoms_within_3.5_Å_of_the_moving_H_xyz": "H 0.00 0.00 0.00; O -0.48 1.29 0.43; In 0.44 -0.89 -1.60; Zn -1.76 1.32 -1.08; In 1.43 2.28 0.50; O -1.45 0.03 -2.51; Zn -1.39 1.94 2.06; O -3.29 0.15 -0.71; O 1.34 0.23 -3.09", "imaginary_wavenumber_cm⁻¹": 1076}, "end": {"hydrogen_is": "a hydroxyl", "hydrogen": [{"nearest_O_Å": 0.979, "next_O_Å": 2.97, "between_those_O_Å": 3.49, "nearest_O's_metals": "Zn at 2.05 Å (4 O), Zn at 2.06 Å (4 O), In at 2.32 Å (5 O)", "Bader_charge_e": 0.55}], "trapped_electrons": {"of_the_highest_filled_level": "In with 3 O has 29% (and gains 0.91 e)"}}, "end_over_the_start_eV": {"r²SCAN": 0.01, "HSE06": 0.07, "DD-PBE0": 0.1, "HISS": 0.31, "HSE06, relaxed": 0.06}, "barrier_eV": {"r²SCAN": 0.68, "HSE06": 0.75, "DD-PBE0": 0.78, "HISS": 0.95, "HSE06, relaxed": 0.75}, "barrier's_range_across_methods": {"eV": 0.27, "percent_of_their_mean": 35}, "zero-point_change_eV": -0.06, "rates": {"100 °C": {"prefactor_THz": 54.0, "log10_of_the_rate_per_second": {"r²SCAN": 4.6, "HSE06": 3.6, "DD-PBE0": 3.2, "HISS": 0.9, "HSE06, relaxed": 3.6}, "range_in_decades": 3.7, "H's_rate_over_D's": 2.8}, "250 °C": {"prefactor_THz": 24.0, "log10_of_the_rate_per_second": {"r²SCAN": 6.8, "HSE06": 6.1, "DD-PBE0": 5.9, "HISS": 4.2, "HSE06, relaxed": 6.1}, "range_in_decades": 2.6, "H's_rate_over_D's": 2.0}, "400 °C": {"prefactor_THz": 18.0, "log10_of_the_rate_per_second": {"r²SCAN": 8.2, "HSE06": 7.6, "DD-PBE0": 7.4, "HISS": 6.1, "HSE06, relaxed": 7.6}, "range_in_decades": 2.0, "H's_rate_over_D's": 1.7}}}, {"hop": "H moves among the metals", "saddles_on_the_way": 1, "H_moves_Å": [3.53], "film's_change": {"furthest_move": "O by 1.47 Å", "move_over_0.5_Å": "3 O and 1 In", "bonds_made": "2 In–O"}, "saddle": {"its_unstable_mode_moves_most": "H", "hydrogen": [{"nearest_O_Å": 2.684, "its_metals": "Zn at 1.61 Å (3 O)", "Bader_charge_e": -0.41}], "atoms_within_3.5_Å_of_the_moving_H_xyz": "H 0.00 0.00 0.00; Zn 0.74 -1.42 0.18; O -0.89 1.82 -1.76; In 0.30 1.71 2.07; O 2.58 -0.69 0.43; Zn -1.72 2.19 -0.06; O 0.13 2.93 0.41; O -0.38 -2.70 1.15; O -0.06 -0.03 3.07; O -2.90 -1.01 0.20; In 1.06 2.48 -1.63; O -2.40 1.63 1.71; Zn 3.16 1.15 0.83", "imaginary_wavenumber_cm⁻¹": 132}, "end": {"hydrogen_is": "H on metal", "hydrogen": [{"nearest_O_Å": 2.549, "its_metals": "In at 1.80 Å (4 O), Zn at 2.23 Å (3 O)", "Bader_charge_e": -0.4}]}, "end_over_the_start_eV": {"r²SCAN": 0.65, "HSE06": 0.76, "DD-PBE0": 0.77, "HISS": 0.9}, "barrier_eV": {"r²SCAN": 0.85, "HSE06": 0.96, "DD-PBE0": 0.98, "HISS": 1.12, "HSE06, relaxed": 0.95}, "barrier's_range_across_methods": {"eV": 0.26, "percent_of_their_mean": 27}, "zero-point_change_eV": -0.03, "rates": {"100 °C": {"prefactor_THz": 2.1, "log10_of_the_rate_per_second": {"r²SCAN": 0.8, "HSE06": -0.7, "DD-PBE0": -0.9, "HISS": -2.7, "HSE06, relaxed": -0.6}, "range_in_decades": 3.5, "H's_rate_over_D's": 1.2}, "250 °C": {"prefactor_THz": 1.8, "log10_of_the_rate_per_second": {"r²SCAN": 4.0, "HSE06": 3.0, "DD-PBE0": 2.8, "HISS": 1.5, "HSE06, relaxed": 3.0}, "range_in_decades": 2.5, "H's_rate_over_D's": 1.2}, "400 °C": {"prefactor_THz": 1.6, "log10_of_the_rate_per_second": {"r²SCAN": 5.8, "HSE06": 5.0, "DD-PBE0": 4.9, "HISS": 3.9, "HSE06, relaxed": 5.1}, "range_in_decades": 2.0, "H's_rate_over_D's": 1.2}}, "notes": ["At the end, relaxing in HSE06 led to another structure, with a move of 0.7 Å, so that has no value."]}, {"hop": "from H on metal to a hydroxyl", "saddles_on_the_way": 1, "H_moves_Å": [2.98], "film's_change": {"furthest_move": "In by 1.35 Å", "move_over_0.5_Å": "1 In, 1 Zn and 1 O", "bonds_broken": "1 In–O and 1 Zn–O", "bonds_made": "1 In–O and 1 Ga–O"}, "saddle": {"its_unstable_mode_moves_most": "H", "hydrogen": [{"nearest_O_Å": 1.54, "its_metals": "In at 1.83 Å (3 O), In at 2.25 Å (5 O)", "Bader_charge_e": -0.06}], "atoms_within_3.5_Å_of_the_moving_H_xyz": "H 0.00 0.00 0.00; O 1.41 -0.31 -0.52; In -1.51 0.23 -1.00; In 0.14 -2.23 -0.30; O 0.78 -1.96 1.67; O -0.29 1.45 -2.29; In 2.49 -0.47 1.25; O -1.16 -1.75 -1.96; Zn -0.03 -0.83 3.23; In 1.77 1.53 -2.59; O 1.44 0.34 3.16; O -1.99 2.66 1.10", "imaginary_wavenumber_cm⁻¹": 1118}, "end": {"hydrogen_is": "a hydroxyl", "hydrogen": [{"nearest_O_Å": 0.996, "next_O_Å": 1.64, "between_those_O_Å": 2.58, "nearest_O's_metals": "Zn at 1.95 Å (4 O), In at 2.12 Å (5 O)", "Bader_charge_e": 0.63}], "trapped_electrons": {"of_the_highest_filled_level": "In with 3 O has 36% (and gains 0.95 e), In with 5 O has 6% (and gains 0.17 e)", "closest_of_those_metals": "In–In at 2.80 Å, against 3.03 in the perfect film"}}, "end_over_the_start_eV": {"r²SCAN": -0.92, "HSE06": -1.03, "DD-PBE0": -1.02, "HISS": -0.94, "HSE06, relaxed": -1.03}, "barrier_eV": {"r²SCAN": 1.09, "HSE06": 1.2, "DD-PBE0": 1.23, "HISS": 1.42, "HSE06, relaxed": 1.19}, "barrier's_range_across_methods": {"eV": 0.33, "percent_of_their_mean": 27}, "zero-point_change_eV": -0.05, "rates": {"100 °C": {"prefactor_THz": 190.0, "log10_of_the_rate_per_second": {"r²SCAN": -0.4, "HSE06": -1.9, "DD-PBE0": -2.3, "HISS": -4.9, "HSE06, relaxed": -1.8}, "range_in_decades": 4.5, "H's_rate_over_D's": 2.5}, "250 °C": {"prefactor_THz": 93.0, "log10_of_the_rate_per_second": {"r²SCAN": 3.5, "HSE06": 2.4, "DD-PBE0": 2.1, "HISS": 0.3, "HSE06, relaxed": 2.5}, "range_in_decades": 3.2, "H's_rate_over_D's": 1.8}, "400 °C": {"prefactor_THz": 70.0, "log10_of_the_rate_per_second": {"r²SCAN": 5.7, "HSE06": 4.9, "DD-PBE0": 4.6, "HISS": 3.2, "HSE06, relaxed": 4.9}, "range_in_decades": 2.5, "H's_rate_over_D's": 1.6}}}]}], "note_on_the_runs": "A run of rough relaxations has up to four, with the time of all and the steps of the longest.", "run_times": ["rough r²SCAN relaxations of a search, in our DFT code, 9 runs (161 atoms): 327 to 495 s each on 8 vCPUs (AMD EPYC).", "rough r²SCAN bands, with their saddles and descents, in our DFT code, 24 runs (161 atoms): 334 to 2,143 s each on 8 vCPUs (AMD EPYC, Intel Xeon).", "r²SCAN saddle search and single point, in our DFT code, 3 runs (161 atoms): 258 to 339 s each on 8 vCPUs (AMD EPYC).", "single points in HSE06, DD-PBE0, HISS, with the search for lower states, in our DFT code, 6 runs (161 atoms): 37 to 70 s each on one H200.", "HSE06 saddle search and single point, in our DFT code, 3 runs (161 atoms): 27 to 38 s each on one H200.", "r²SCAN relaxation and single point, in our DFT code, 3 runs (161 atoms): 203 to 232 s each on 8 vCPUs (AMD EPYC).", "HSE06 relaxation and single point, in our DFT code, 3 runs (161 atoms): 24 to 35 s each on one H200.", "the whole cell's rough r²SCAN force constants, by finite differences, in our DFT code, 4 runs (161 atoms): 193 to 209 s each on one H200."]}